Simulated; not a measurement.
{"series": "Paramagnetic defects on a site of In in bixbyite In₂O₃, at the charge +2", "what_changes": "what is there (a small v is a vacancy)", "about": "These values are gathered from the members' own records, and the series may have further members that aren't given here. A pair of members is compared in the methods that have both. The methods disagree on it if two put it in opposite orders, each by more than any stated margin, and it's otherwise too close to tell if one is within that margin. Signs are counted likewise. A percentage is null where the mean size is within the margin. Agreement between methods doesn't show that they're right.", "quantities": [{"quantity": "the principal hyperfine coupling of ¹¹⁵In, for the shell and along the axis where it's largest in HSE06, in MHz", "methods_and_checks": ["These are calculated by DFT in VASP, in HSE06, a dielectric-dependent PBE0, r²SCAN and PBEsol, all at HSE06's static structure, with no spin–orbit coupling. Even in the hybrids, a small isotropic part can be off by tens of per cent or more for that reason, as each record's tests on radicals show. Each cell has one k-point. For the same spin density a coupling goes as 1/S. Against measured couplings, HSE06's median error in size was 7% for nuclei other than transition-metal guests' own, which passed our check, and 39% for those, which missed it: d³ and d⁵ ions were too small, and the d⁷ and d⁸ ions of Co, Ni and Cu too large."], "members": [{"member": "Cr_In, S = 1/2", "note": "on site 2 of In's 2 kinds (6 O at a mean 2.19 Å in the crystal); a core term was replaced from the other methods", "HSE06": 62.9, "DD-PBE0": 64.2, "r²SCAN": 89.2, "PBEsol": 131.0}, {"member": "Fe_In, S = 3/2", "note": "on site 1 of In's 2 kinds (6 O at a mean 2.18 Å in the crystal)", "HSE06": 22.2, "DD-PBE0": 21.4, "r²SCAN": 15.9, "PBEsol": 17.2}, {"member": "Ir_In, S = 1", "note": "on site 1 of In's 2 kinds (6 O at a mean 2.18 Å in the crystal); the PAW file's error in its metal's a is large", "HSE06": 46.5, "DD-PBE0": 48.2, "r²SCAN": 59.7, "PBEsol": 85.3}, {"member": "Mo_In, S = 1/2", "note": "on site 2 of In's 2 kinds (6 O at a mean 2.19 Å in the crystal). In PBEsol this coupling differs between the one k-point and a mesh by 21% of the larger.", "HSE06": 210.0, "DD-PBE0": 215.0, "r²SCAN": 285.0, "PBEsol": 404.0}, {"member": "Os_In, S = 3/2", "note": "on site 1 of In's 2 kinds (6 O at a mean 2.18 Å in the crystal); the PAW file's error in its metal's a is large", "HSE06": 60.7, "DD-PBE0": 62.0, "r²SCAN": 76.0, "PBEsol": 104.0}, {"member": "Rh_In, S = 1", "note": "on site 1 of In's 2 kinds (6 O at a mean 2.18 Å in the crystal)", "HSE06": -22.8, "DD-PBE0": -21.8, "r²SCAN": -20.8, "PBEsol": -12.4}, {"member": "Ru_In, S = 3/2", "note": "on site 1 of In's 2 kinds (6 O at a mean 2.18 Å in the crystal)", "HSE06": 33.3, "DD-PBE0": 34.2, "r²SCAN": 42.3, "PBEsol": 58.8}, {"member": "Tc_In, S = 1", "note": "on site 2 of In's 2 kinds (6 O at a mean 2.19 Å in the crystal)", "HSE06": 70.2, "DD-PBE0": 71.6, "r²SCAN": 90.1, "PBEsol": 137.0}, {"member": "v_In, S = 3/2", "note": "on site 2 of In's 2 kinds (6 O at a mean 2.19 Å in the crystal); another state is close; perhaps not the lowest state", "HSE06": -40.0, "DD-PBE0": -39.7, "r²SCAN": -46.3, "PBEsol": -40.4}], "agreement": {"margin": 1.0, "all methods": {"on_each_member's_sign": {"agree": 9, "disagree": 0}, "on_each_pair's_order": {"agree": 35, "disagree": 0, "too_close_to_tell": 1}}, "DD-PBE0 against HSE06": {"on_each_member's_sign": {"agree": 9, "disagree": 0}, "on_each_pair's_order": {"agree": 36, "disagree": 0}, "mean_difference": 1.34, "mean_absolute_difference_as_percent_of_the_mean_size": 2.4, "mean_absolute_difference_in_changes_between_members_as_percent_of_their_mean_size": 2.1}, "r²SCAN against HSE06": {"on_each_member's_sign": {"agree": 9, "disagree": 0}, "on_each_pair's_order": {"agree": 35, "disagree": 0, "too_close_to_tell": 1}, "mean_difference": 16.5, "mean_absolute_difference_as_percent_of_the_mean_size": 30.5, "mean_absolute_difference_in_changes_between_members_as_percent_of_their_mean_size": 33.5}, "PBEsol against HSE06": {"on_each_member's_sign": {"agree": 9, "disagree": 0}, "on_each_pair's_order": {"agree": 36, "disagree": 0}, "mean_difference": 49.1, "mean_absolute_difference_as_percent_of_the_mean_size": 79.5, "mean_absolute_difference_in_changes_between_members_as_percent_of_their_mean_size": 81.6}}}, {"quantity": "the principal hyperfine coupling of ¹⁷O, for the shell and along the axis where it's largest in HSE06, in MHz", "methods_and_checks": ["These are calculated by DFT in VASP, in HSE06, a dielectric-dependent PBE0, r²SCAN and PBEsol, all at HSE06's static structure, with no spin–orbit coupling. Even in the hybrids, a small isotropic part can be off by tens of per cent or more for that reason, as each record's tests on radicals show. Each cell has one k-point. For the same spin density a coupling goes as 1/S. Against measured couplings, HSE06's median error in size was 7% for nuclei other than transition-metal guests' own, which passed our check, and 39% for those, which missed it: d³ and d⁵ ions were too small, and the d⁷ and d⁸ ions of Co, Ni and Cu too large."], "members": [{"member": "Cr_In, S = 1/2", "note": "on site 2 of In's 2 kinds (6 O at a mean 2.19 Å in the crystal); a core term was replaced from the other methods", "HSE06": 23.4, "DD-PBE0": 22.0, "r²SCAN": 22.6, "PBEsol": 11.3}, {"member": "Fe_In, S = 3/2", "note": "on site 1 of In's 2 kinds (6 O at a mean 2.18 Å in the crystal)", "HSE06": -12.8, "DD-PBE0": -12.4, "r²SCAN": -10.5, "PBEsol": -8.36}, {"member": "Ir_In, S = 1", "note": "on site 1 of In's 2 kinds (6 O at a mean 2.18 Å in the crystal); the PAW file's error in its metal's a is large", "HSE06": -22.4, "DD-PBE0": -21.8, "r²SCAN": -27.9, "PBEsol": -16.9}, {"member": "Mo_In, S = 1/2", "note": "on site 2 of In's 2 kinds (6 O at a mean 2.19 Å in the crystal). In PBEsol this coupling differs between the one k-point and a mesh by 13% of the larger.", "HSE06": -18.8, "DD-PBE0": -18.7, "r²SCAN": -22.9, "PBEsol": -20.5}, {"member": "Os_In, S = 3/2", "note": "on site 1 of In's 2 kinds (6 O at a mean 2.18 Å in the crystal); the PAW file's error in its metal's a is large", "HSE06": -6.59, "DD-PBE0": -6.51, "r²SCAN": -9.54, "PBEsol": -6.08}, {"member": "Rh_In, S = 1", "note": "on site 1 of In's 2 kinds (6 O at a mean 2.18 Å in the crystal)", "HSE06": -30.5, "DD-PBE0": -29.6, "r²SCAN": -34.9, "PBEsol": -21.2}, {"member": "Ru_In, S = 3/2", "note": "on site 1 of In's 2 kinds (6 O at a mean 2.18 Å in the crystal)", "HSE06": -7.42, "DD-PBE0": -7.32, "r²SCAN": -9.94, "PBEsol": -6.36}, {"member": "Tc_In, S = 1", "note": "on site 2 of In's 2 kinds (6 O at a mean 2.19 Å in the crystal)", "HSE06": -13.7, "DD-PBE0": -13.6, "r²SCAN": -16.2, "PBEsol": -12.6}, {"member": "v_In, S = 3/2", "note": "on site 2 of In's 2 kinds (6 O at a mean 2.19 Å in the crystal); another state is close; perhaps not the lowest state", "HSE06": -103.0, "DD-PBE0": -103.0, "r²SCAN": -108.0, "PBEsol": -60.8}], "agreement": {"margin": 1.0, "all methods": {"on_each_member's_sign": {"agree": 9, "disagree": 0}, "on_each_pair's_order": {"agree": 30, "disagree": 1, "too_close_to_tell": 5}}, "DD-PBE0 against HSE06": {"on_each_member's_sign": {"agree": 9, "disagree": 0}, "on_each_pair's_order": {"agree": 34, "disagree": 0, "too_close_to_tell": 2}, "mean_difference": 0.0978, "mean_absolute_difference_as_percent_of_the_mean_size": 1.5, "mean_absolute_difference_in_changes_between_members_as_percent_of_their_mean_size": 1.9}, "r²SCAN against HSE06": {"on_each_member's_sign": {"agree": 9, "disagree": 0}, "on_each_pair's_order": {"agree": 32, "disagree": 0, "too_close_to_tell": 4}, "mean_difference": -2.83, "mean_absolute_difference_as_percent_of_the_mean_size": 12.6, "mean_absolute_difference_in_changes_between_members_as_percent_of_their_mean_size": 8.0}, "PBEsol against HSE06": {"on_each_member's_sign": {"agree": 9, "disagree": 0}, "on_each_pair's_order": {"agree": 32, "disagree": 1, "too_close_to_tell": 3}, "mean_difference": 5.59, "mean_absolute_difference_as_percent_of_the_mean_size": 32.7, "mean_absolute_difference_in_changes_between_members_as_percent_of_their_mean_size": 43.0}}}]}